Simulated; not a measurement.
{"formula": "VMnB2", "space_group": "Pnma", "property": "plasma frequency and Fermi velocity", "method": {"name": "r²SCAN", "program": "The DFT code and BoltzTraP2 26.3.1", "known_error": "In our tests on 28 metals, its plasma frequencies missed the measured ones by 13% in the median and were mostly too high, most of all in the magnets Fe and FeSn, at 1.7 and 2.6 times the measured."}, "notes": ["The sums over the Fermi surface are at 300 K, without spin–orbit coupling, averaged over magnetic domains. The plasma frequency is Drude's, unscreened. All electrons are taken to have one mean free path λ, which isn't calculated. Correlations that make electrons heavier are left out.", "These are the figures of the magnetic order that is given, and can change much with that order.", "The remaining notes are on the crystal's structure and ground state.", "r²SCAN can give a metal moments that are too large, or that the real one lacks, and can choose the wrong order."], "caution": "Some of these results are doubtful; see the notes after them.", "values": {"plasma_frequency_eV": 1.82, "rms_fermi_velocity_1e5_m_per_s": 1.5, "resistivity_times_mean_free_path_1e-16_ohm_m2": 23.7, "lowest_plasma_frequency_eV": 1.66, "highest_plasma_frequency_eV": 1.91, "resistivity_times_mean_free_path_along_best_axis_1e-16_ohm_m2": 21.6, "resistivity_times_mean_free_path_along_worst_axis_1e-16_ohm_m2": 28.7}, "structure": {"cell": {"a": 5.99, "b": 2.938, "c": 8.069}, "sites": [["V", "4c", 0.1333, 0.25, 0.125], ["Mn", "4c", -0.0118, 0.25, 0.6138], ["B", "4c", 0.1515, 0.25, 0.8339], ["B", "4c", 0.2556, 0.25, 0.4255]], "relaxed_in": "r²SCAN", "starting_structure": "a guess, made by putting other elements into a known structure and scaling its cell"}, "ground_state": {"method": "r²SCAN", "program": "dft", "energy_above_hull_meV_per_atom": 237, "magnetic_order": "antiferromagnetic"}, "notes_on_the_results": {"notes": ["The plasma frequency is 1.91 eV along a, 1.89 along c and 1.66 along b, with a root mean square of 1.82. On their own k-mesh, these sums have 0.50 states per eV and atom at the Fermi level.", "The resistivity times λ is 21.6 × 10⁻¹⁶ Ω m² along a, 22.0 along c and 28.7 along b, with a harmonic mean of 23.7.", "A check of the slopes at some points suggests that the interpolation makes the plasma frequency about 3% too low.", "The remaining notes are on the crystal's structure and ground state.", "In its magnetic order, a distortion strains the crystal by up to 0.7% and shifts atoms by up to 0.03 Å, which is averaged out in the structure that is given."]}, "run_times": {"this_property": ["r²SCAN single point with band energies, 39 runs (32 atoms, 400 k-points, spin-polarised): from 74 s (bands at 337 k-points) to 7.5 min (bands at 360 k-points) on 16 vCPUs, summing to 2.0 h.", "BoltzTraP2, band interpolation and Boltzmann transport, 4 runs (32 atoms, 24 bands): from 5 s (127 irreducible k-points) to 40 s (2,882 irreducible k-points) on 4 vCPUs (Intel Xeon), summing to 60 s.", "BoltzTraP2, band interpolation and Boltzmann transport (32 atoms, 24 bands, 8,374 irreducible k-points): 2.9 min on 32 vCPUs (AMD EPYC).", "Together these used 33 vCPU-hours."]}}